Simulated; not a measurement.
{"series": "Selective deposition: Ru(EtCp)(dmpd) [(2,4-dimethylpentadienyl)(ethylcyclopentadienyl)ruthenium] on a layer of each inhibitor on bare Ru(0001)", "what_changes": "the inhibitor", "about": "These values are gathered from the members' own records, and the series may have further members that aren't given here. A pair of members is compared in the methods that have both. The methods disagree on it if two put it in opposite orders, each by more than any stated margin, and it's otherwise too close to tell if one is within that margin. Signs are counted likewise. A percentage is null where the mean size is within the margin. Agreement between methods doesn't show that they're right.", "quantities": [{"quantity": "the whole precursor's adsorption energy on the full layer, in eV", "methods_and_checks": ["Plane-wave PAW DFT on slabs in the DFT code. Learned potentials proposed the structures, r²SCAN+rVV10 converged them, and any other method is a single point on those. Energies have no zero-point terms. Each member has the fastest of its searched reactions, by transition-state theory at 250 °C and 10 Pa, so the sort can change along the series. A product can fall back until its by-product leaves, or until a further step uses it up, which is assumed to take a second. An H atom that splits off an arriving molecule on a metal is assumed not to return. The layer is one packing in a small periodic cell, on an ideal slab, and a missing molecule repeats in every cell. A real layer has a range of gaps, and boundaries and dirt, and can spread aside to make room. A co-reactant can also change it, as by hydrolysing a silane's remaining ligands. So these numbers don't say whether a real film grows. No barrier in a layer has been checked against a measurement. Forty cases on layers were searched again, from another seed and with twice the effort. In r²SCAN+rVV10, 76 bound states moved by 0.06 eV on average (5% of the binding), and three were lower by 0.2 to 0.9 eV. 126 reactions' tops moved by 0.15 eV (13% of their mean distance from the gas's level): 12 were lower by 0.2 to 1.3 eV, and 14 higher by 0.2 to 1.0. So the fastest rate at 250 °C moved over a hundredfold on 17 of 75 faces. Both searches share their potentials and their rules for sites, and can miss the same path. These are calculated steps on ideal slabs, and no forecast of whether or where a film grows, even where the methods agree. A rule that we built on such steps called 22 of 50 published cases of selective deposition rightly (44%), where always saying “no selectivity” gets 25."], "members": [{"member": "AcOH [acetic acid]", "r²SCAN+rVV10": -0.52, "rev-vdW-DF2": -0.41, "optB88-vdW": -0.64}, {"member": "BuSH [butanethiol]", "r²SCAN+rVV10": -0.54, "rev-vdW-DF2": -0.44, "optB88-vdW": -0.7}, {"member": "EtOH [ethanol]", "r²SCAN+rVV10": -0.61, "rev-vdW-DF2": -0.53, "optB88-vdW": -0.77}, {"member": "Hacac [acetylacetone (enol)]", "r²SCAN+rVV10": -0.98, "rev-vdW-DF2": -0.86, "optB88-vdW": -1.17}, {"member": "Si(nPr)(OMe)₃ [trimethoxy(propyl)silane]", "r²SCAN+rVV10": -0.76, "rev-vdW-DF2": -0.63, "optB88-vdW": -0.92}, {"member": "SiMe₂(NMe₂)₂ [bis(dimethylamino)dimethylsilane]", "r²SCAN+rVV10": -0.82, "rev-vdW-DF2": -0.68, "optB88-vdW": -0.95}, {"member": "SiMe₃(NMe₂) [(dimethylamino)trimethylsilane]", "r²SCAN+rVV10": -0.7, "rev-vdW-DF2": -0.61, "optB88-vdW": -0.84}, {"member": "aniline", "r²SCAN+rVV10": -1.09, "rev-vdW-DF2": -0.9, "optB88-vdW": -1.14}, {"member": "butanal", "r²SCAN+rVV10": -0.73, "rev-vdW-DF2": -0.6, "optB88-vdW": -0.86}, {"member": "hexyne [3-hexyne]", "r²SCAN+rVV10": -0.72, "rev-vdW-DF2": -0.61, "optB88-vdW": -0.88}, {"member": "pyridine", "r²SCAN+rVV10": -0.6, "rev-vdW-DF2": -0.5, "optB88-vdW": -0.72}]}, {"quantity": "the energy of the fastest reaction's top on the full layer, from the reactants, in eV", "methods_and_checks": ["Plane-wave PAW DFT on slabs in the DFT code. Learned potentials proposed the structures, r²SCAN+rVV10 converged them, and any other method is a single point on those. Energies have no zero-point terms. Each member has the fastest of its searched reactions, by transition-state theory at 250 °C and 10 Pa, so the sort can change along the series. A product can fall back until its by-product leaves, or until a further step uses it up, which is assumed to take a second. An H atom that splits off an arriving molecule on a metal is assumed not to return. The layer is one packing in a small periodic cell, on an ideal slab, and a missing molecule repeats in every cell. A real layer has a range of gaps, and boundaries and dirt, and can spread aside to make room. A co-reactant can also change it, as by hydrolysing a silane's remaining ligands. So these numbers don't say whether a real film grows. No barrier in a layer has been checked against a measurement. Forty cases on layers were searched again, from another seed and with twice the effort. In r²SCAN+rVV10, 76 bound states moved by 0.06 eV on average (5% of the binding), and three were lower by 0.2 to 0.9 eV. 126 reactions' tops moved by 0.15 eV (13% of their mean distance from the gas's level): 12 were lower by 0.2 to 1.3 eV, and 14 higher by 0.2 to 1.0. So the fastest rate at 250 °C moved over a hundredfold on 17 of 75 faces. Both searches share their potentials and their rules for sites, and can miss the same path. These are calculated steps on ideal slabs, and no forecast of whether or where a film grows, even where the methods agree. A rule that we built on such steps called 22 of 50 published cases of selective deposition rightly (44%), where always saying “no selectivity” gets 25."], "members": [{"member": "AcOH [acetic acid]", "note": "Ru(EtCp)(dmpd) → C₁₄H₁₉Ru* + H*, by C–H scission. Its top is a constrained structure, and no saddle. Somewhere on its path inhibitors have moved across the face, with no barrier calculated for that.", "r²SCAN+rVV10": 3.15, "rev-vdW-DF2": 3.52, "optB88-vdW": 3.35}, {"member": "BuSH [butanethiol]", "note": "Ru(EtCp)(dmpd) → C₁₄H₁₉Ru* + H*, by C–H scission. Its top is a constrained structure, and no saddle.", "r²SCAN+rVV10": 4.76, "rev-vdW-DF2": 5.07, "optB88-vdW": 4.54}, {"member": "EtOH [ethanol]", "note": "Ru(EtCp)(dmpd) → C₁₄H₁₉Ru* + H*, by C–H scission. Somewhere on its path inhibitors have moved across the face, with no barrier calculated for that.", "r²SCAN+rVV10": 1.1, "rev-vdW-DF2": 1.39, "optB88-vdW": 1.13}, {"member": "Hacac [acetylacetone (enol)]", "note": "Ru(EtCp)(dmpd) → C₁₄H₁₉Ru* + H*, by C–H scission. Somewhere on its path inhibitors have moved across the face, with no barrier calculated for that.", "r²SCAN+rVV10": 0.75, "rev-vdW-DF2": 0.82, "optB88-vdW": 0.54}, {"member": "Si(nPr)(OMe)₃ [trimethoxy(propyl)silane]", "note": "Ru(EtCp)(dmpd) → C₁₄H₁₉Ru* + H*, by C–H scission. Its product has a RuC₁₄H₁₉ with no bond to the face or the layer. Whether that would stay wasn't calculated.", "r²SCAN+rVV10": 1.17, "rev-vdW-DF2": 1.38, "optB88-vdW": 1.1}, {"member": "SiMe₂(NMe₂)₂ [bis(dimethylamino)dimethylsilane]", "note": "Ru(EtCp)(dmpd) → C₁₄H₁₉Ru* + H*, by C–H scission. Somewhere on its path inhibitors have moved across the face, with no barrier calculated for that.", "r²SCAN+rVV10": 0.31, "rev-vdW-DF2": 0.5, "optB88-vdW": 0.26}, {"member": "aniline", "note": "Ru(EtCp)(dmpd) → C₁₄H₁₉Ru* + H*, by C–H scission.", "r²SCAN+rVV10": -0.68, "rev-vdW-DF2": -0.36, "optB88-vdW": -0.48}, {"member": "butanal", "note": "Ru(EtCp)(dmpd) → C₁₄H₁₉Ru* + H*, by C–H scission.", "r²SCAN+rVV10": 0.65, "rev-vdW-DF2": 0.85, "optB88-vdW": 0.58}, {"member": "hexyne [3-hexyne]", "note": "Ru(EtCp)(dmpd) → C₁₄H₁₉Ru* + H*, by C–H scission. Its product has a RuC₁₄H₁₉ with no bond to the face or the layer. Whether that would stay wasn't calculated.", "r²SCAN+rVV10": 1.52, "rev-vdW-DF2": 1.81, "optB88-vdW": 1.61}, {"member": "pyridine", "note": "Ru(EtCp)(dmpd) → C₁₄H₁₉Ru* + H*, by C–H scission. Its top is a constrained structure, and no saddle. Somewhere on its path inhibitors have moved across the face, with no barrier calculated for that.", "r²SCAN+rVV10": 3.89, "rev-vdW-DF2": 4.03, "optB88-vdW": 3.82}]}, {"quantity": "the whole precursor's adsorption energy on the layer with one molecule missing, in eV", "methods_and_checks": ["Plane-wave PAW DFT on slabs in the DFT code. Learned potentials proposed the structures, r²SCAN+rVV10 converged them, and any other method is a single point on those. Energies have no zero-point terms. Each member has the fastest of its searched reactions, by transition-state theory at 250 °C and 10 Pa, so the sort can change along the series. A product can fall back until its by-product leaves, or until a further step uses it up, which is assumed to take a second. An H atom that splits off an arriving molecule on a metal is assumed not to return. The layer is one packing in a small periodic cell, on an ideal slab, and a missing molecule repeats in every cell. A real layer has a range of gaps, and boundaries and dirt, and can spread aside to make room. A co-reactant can also change it, as by hydrolysing a silane's remaining ligands. So these numbers don't say whether a real film grows. No barrier in a layer has been checked against a measurement. Forty cases on layers were searched again, from another seed and with twice the effort. In r²SCAN+rVV10, 76 bound states moved by 0.06 eV on average (5% of the binding), and three were lower by 0.2 to 0.9 eV. 126 reactions' tops moved by 0.15 eV (13% of their mean distance from the gas's level): 12 were lower by 0.2 to 1.3 eV, and 14 higher by 0.2 to 1.0. So the fastest rate at 250 °C moved over a hundredfold on 17 of 75 faces. Both searches share their potentials and their rules for sites, and can miss the same path. These are calculated steps on ideal slabs, and no forecast of whether or where a film grows, even where the methods agree. A rule that we built on such steps called 22 of 50 published cases of selective deposition rightly (44%), where always saying “no selectivity” gets 25."], "members": [{"member": "AcOH [acetic acid]", "r²SCAN+rVV10": -0.58, "rev-vdW-DF2": -0.46, "optB88-vdW": -0.72}, {"member": "BuSH [butanethiol]", "r²SCAN+rVV10": -0.63, "rev-vdW-DF2": -0.55, "optB88-vdW": -0.82}, {"member": "EtOH [ethanol]", "r²SCAN+rVV10": -0.64, "rev-vdW-DF2": -0.53, "optB88-vdW": -0.78}, {"member": "Hacac [acetylacetone (enol)]", "r²SCAN+rVV10": -1.09, "rev-vdW-DF2": -0.88, "optB88-vdW": -1.17}, {"member": "Si(nPr)(OMe)₃ [trimethoxy(propyl)silane]", "r²SCAN+rVV10": -1.25, "rev-vdW-DF2": -0.93, "optB88-vdW": -1.19}, {"member": "SiMe₂(NMe₂)₂ [bis(dimethylamino)dimethylsilane]", "r²SCAN+rVV10": -1.38, "rev-vdW-DF2": -1.08, "optB88-vdW": -1.39}, {"member": "SiMe₃(NMe₂) [(dimethylamino)trimethylsilane]", "r²SCAN+rVV10": -1.43, "rev-vdW-DF2": -1.1, "optB88-vdW": -1.32}, {"member": "aniline", "r²SCAN+rVV10": -1.43, "rev-vdW-DF2": -1.06, "optB88-vdW": -1.13}, {"member": "butanal", "r²SCAN+rVV10": -0.75, "rev-vdW-DF2": -0.61, "optB88-vdW": -0.97}, {"member": "hexyne [3-hexyne]", "r²SCAN+rVV10": -0.63, "rev-vdW-DF2": -0.54, "optB88-vdW": -0.8}, {"member": "pyridine", "r²SCAN+rVV10": -0.58, "rev-vdW-DF2": -0.49, "optB88-vdW": -0.7}]}, {"quantity": "the energy of the fastest reaction's top on the layer with one molecule missing, from the reactants, in eV", "methods_and_checks": ["Plane-wave PAW DFT on slabs in the DFT code. Learned potentials proposed the structures, r²SCAN+rVV10 converged them, and any other method is a single point on those. Energies have no zero-point terms. Each member has the fastest of its searched reactions, by transition-state theory at 250 °C and 10 Pa, so the sort can change along the series. A product can fall back until its by-product leaves, or until a further step uses it up, which is assumed to take a second. An H atom that splits off an arriving molecule on a metal is assumed not to return. The layer is one packing in a small periodic cell, on an ideal slab, and a missing molecule repeats in every cell. A real layer has a range of gaps, and boundaries and dirt, and can spread aside to make room. A co-reactant can also change it, as by hydrolysing a silane's remaining ligands. So these numbers don't say whether a real film grows. No barrier in a layer has been checked against a measurement. Forty cases on layers were searched again, from another seed and with twice the effort. In r²SCAN+rVV10, 76 bound states moved by 0.06 eV on average (5% of the binding), and three were lower by 0.2 to 0.9 eV. 126 reactions' tops moved by 0.15 eV (13% of their mean distance from the gas's level): 12 were lower by 0.2 to 1.3 eV, and 14 higher by 0.2 to 1.0. So the fastest rate at 250 °C moved over a hundredfold on 17 of 75 faces. Both searches share their potentials and their rules for sites, and can miss the same path. These are calculated steps on ideal slabs, and no forecast of whether or where a film grows, even where the methods agree. A rule that we built on such steps called 22 of 50 published cases of selective deposition rightly (44%), where always saying “no selectivity” gets 25."], "members": [{"member": "AcOH [acetic acid]", "note": "Ru(EtCp)(dmpd) → C₁₄H₁₉Ru* + H*, by C–H scission. Its product has a RuC₁₄H₁₉ with no bond to the face or the layer. Whether that would stay wasn't calculated.", "r²SCAN+rVV10": 1.12, "rev-vdW-DF2": 1.41, "optB88-vdW": 1.11}, {"member": "BuSH [butanethiol]", "note": "Ru(EtCp)(dmpd) → C₁₄H₁₉Ru* + H*, by C–H scission.", "r²SCAN+rVV10": 1.82, "rev-vdW-DF2": 2.22, "optB88-vdW": 1.93}, {"member": "EtOH [ethanol]", "note": "Ru(EtCp)(dmpd) → C₁₄H₁₉Ru* + H*, by C–H scission. Somewhere on its path inhibitors have moved across the face, with no barrier calculated for that.", "r²SCAN+rVV10": 0.42, "rev-vdW-DF2": 0.72, "optB88-vdW": 0.46}, {"member": "Hacac [acetylacetone (enol)]", "note": "Ru(EtCp)(dmpd) → C₁₄H₁₉Ru* + H*, by C–H scission.", "r²SCAN+rVV10": -0.46, "rev-vdW-DF2": -0.2, "optB88-vdW": -0.38}, {"member": "Si(nPr)(OMe)₃ [trimethoxy(propyl)silane]", "note": "Ru(EtCp)(dmpd) → C₁₄H₁₉Ru* + H*, by C–H scission.", "r²SCAN+rVV10": -1.03, "rev-vdW-DF2": -0.69, "optB88-vdW": -0.94}, {"member": "SiMe₂(NMe₂)₂ [bis(dimethylamino)dimethylsilane]", "note": "Ru(EtCp)(dmpd) → C₁₄H₁₉Ru* + H*, by C–H scission.", "r²SCAN+rVV10": -0.92, "rev-vdW-DF2": -0.52, "optB88-vdW": -0.6}, {"member": "SiMe₃(NMe₂) [(dimethylamino)trimethylsilane]", "note": "Ru(EtCp)(dmpd) → C₁₄H₁₉Ru* + H*, by C–H scission.", "r²SCAN+rVV10": -1.39, "rev-vdW-DF2": -1.04, "optB88-vdW": -1.14}, {"member": "aniline", "note": "Ru(EtCp)(dmpd) → C₁₄H₁₉Ru* + H*, by C–H scission.", "r²SCAN+rVV10": -1.25, "rev-vdW-DF2": -0.89, "optB88-vdW": -0.93}, {"member": "butanal", "note": "Ru(EtCp)(dmpd) → C₁₄H₁₉Ru* + H*, by C–H scission.", "r²SCAN+rVV10": -0.17, "rev-vdW-DF2": 0.05, "optB88-vdW": -0.19}, {"member": "hexyne [3-hexyne]", "note": "Ru(EtCp)(dmpd) → C₁₄H₁₉Ru* + H*, by C–H scission.", "r²SCAN+rVV10": 0.6, "rev-vdW-DF2": 0.95, "optB88-vdW": 0.82}, {"member": "pyridine", "note": "Ru(EtCp)(dmpd) → C₁₄H₁₉Ru* + H*, by C–H scission. Its product has a RuC₁₄H₁₉ with no bond to the face or the layer. Whether that would stay wasn't calculated.", "r²SCAN+rVV10": 1.4, "rev-vdW-DF2": 1.63, "optB88-vdW": 1.43}]}]}